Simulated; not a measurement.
{"formula": "Pd31Si12", "space_group": "P321", "property": "Bader charges", "method": {"name": "r²SCAN, with Bader's analysis of the density", "program": "our DFT code", "known_error": "In our tests on over 100 crystals, our DFT code's and VASP's mean charges of an element differed by 0.01 e in the median, and by about 0.3 e at most, in perchlorates, where our DFT code's match a calculation with all the electrons."}, "notes": ["Sites are numbered by element in the order of the structure's list, and are given only where an element's atoms differ by 0.05 e or more.", "A Bader charge is not an oxidation state: in a salt it's usually smaller, and in an alloy it also counts how the atoms share the space.", "Our own script averages the atoms' charges, and gives any maximum of the density on a bond between two like atoms of a non-metal or metalloid to those atoms.", "Electrons between the atoms, as in an electride, count as an atom's unless the density has a maximum there."], "structure": {"cell": {"a": 7.116, "c": 13.951}, "sites": [["Pd", "1a", 0, 0, 0], ["Pd", "2c", 0, 0, 0.4066], ["Pd", "2d", "1/3", "2/3", 0.0626], ["Pd", "2d", "1/3", "2/3", 0.5702], ["Pd", "6g", 0.0586, 0.7022, 0.701], ["Pd", "6g", 0.0603, 0.3559, 0.1926], ["Pd", "6g", 0.0912, 0.6899, 0.9075], ["Pd", "6g", 0.1013, 0.4261, 0.4075], ["Si", "2c", 0, 0, 0.2332], ["Si", "2d", "1/3", "2/3", 0.278], ["Si", "2d", "1/3", "2/3", 0.7828], ["Si", "3e", 0.3491, 0, 0], ["Si", "3f", 0.6757, 0, 0.5]], "relaxed_in": "r²SCAN", "starting_structure": "a guess, made by putting other elements into another crystal's structure, and relaxing or resizing it with learned potentials"}, "values": {"mean_charges_e": {"Pd": -0.33, "Si": 0.85}, "charges_of_unlike_sites_e": {"Pd1": -0.31, "Pd2": -0.37, "Pd3": -0.36, "Pd4": -0.26, "Pd5": -0.31, "Pd6": -0.39, "Pd7": -0.3, "Pd8": -0.31, "Si1": 0.9, "Si2": 0.91, "Si3": 0.91, "Si4": 0.84, "Si5": 0.74}, "mean_basin_volumes_Å3": {"Pd": 15.6, "Si": 10.7}}, "ground_state": {"method": "r²SCAN", "program": "our DFT code", "energy_above_hull_meV_per_atom": 51, "magnetic_order": "none"}, "run_times": {"this_property": ["Our DFT code, r²SCAN single point with Bader charges (43 atoms, 196 k-points): 2.9 min on 16 vCPUs (Intel Xeon)."]}}